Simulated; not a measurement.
{"property": "ideal tensile strength", "host": "Mo", "host_structure": "bcc", "load": "tension along [1 0 0]", "guest": "As on 1 of 16 Mo sites", "cell": "Mo15As", "series": ["The ideal strength of bcc Mo in tension along [1 0 0], with a guest on 1 of 16 Mo sites", "The ideal strength of bcc Mo in tension along [1 0 0], by its share of As on Mo sites"], "definition": "The crystal is stretched along [1 0 0], which is z, with its atoms and the other five stresses relaxed. The x axis is along [0 1 0]. The guests form an ordered, neutral superlattice, whether or not so much would dissolve. Its planes of guests can set the peak, so a random solution's strength may be quite different. The ideal strength is the first peak of the true stress against the engineering strain, along a path that keeps the cell's periodicity and the symmetry that the load leaves. It is an upper bound for a crystal with no defects, and real ones usually fail far below it.", "method": "r²SCAN, PBEsol and RPBE each relaxed the crystal and followed its own path, in VASP 6.6.1 (a patched build), in a cell of 16 atoms with 432 k-points and Methfessel–Paxton smearing of 0.2 eV. All values are from plane waves to 600 eV and the PAW datasets Mo_sv_GW and As_d. Stresses were corrected for the basis's Pulay stress. An optimiser of ours relaxed whatever the load's symmetry leaves free, until what was left should change the stress by about 1% or 0.02 GPa, though a point, even the peak, can be some 6% high where the crystal is about to give way. The highest point was then nudged, within that symmetry, and relaxed again more tightly. A fall of under 2% or 0.12 GPa isn't counted as a peak. The peak is the highest calculated point, so its strain can be off by half a step, and its stress can be about 2% low. The runs had no spin, and at the highest stress a start from parallel moments found no lower state. With no load, the cell was also relaxed from a shake, which found nothing over 0.015 eV lower. The pure host's path, on its own usual k-mesh, was tested near its highest stress, and further back if it was unstable there. The test took the phonons by finite displacements (Phonopy), at the 32 wavevectors of a supercell of 32 atoms with 216 k-points, and long waves in every direction from the elastic constants under that stress. It misses instabilities at other wavevectors, and any that has healed by that strain. Wavevectors are in the conventional cell's reciprocal vectors. There is no spin–orbit coupling, zero-point motion or temperature.", "known_errors": "Values of this sort haven't been checked against measurements. In a sample of cases, a finer k-mesh with less smearing moved most peaks by under 1%, but several metals' by up to 7%. Where a curve pauses, the mesh can also decide whether that pause counts as the first peak, and so change the value severalfold. Single points in a second code, our DFT code, on the same structures gave most peak stresses within 2%, and all over 1 GPa within 6%. A metal's first slope is less certain than its peak. In tests of a metal with a guest, the finer mesh moved changes from the pure host of under 20% by up to 2 percentage points, so a smaller change means little.", "peak_stress_GPa": {"r2SCAN": 24.9, "PBEsol": 23.8, "RPBE": 21.5}, "agreement": "The methods span 3.4 GPa, or 15% of their mean size.", "strain_at_the_peak_percent": {"r2SCAN": 13.4, "PBEsol": 12.5, "RPBE": 12.5}, "how_the_path_ends": {"r2SCAN, PBEsol and RPBE": "The stress passes through a smooth peak."}, "earlier_instability": "Whether a distortion that the path forbids sets in earlier wasn't tested. In r²SCAN, in the pure host, no tested phonon or long wave is clearly unstable at a strain of 12.5%, where the stress is 100% of its highest.", "pure_host_peak_stress_on_the_same_k_points_GPa": {"r2SCAN": 31.6, "PBEsol": 30.1, "RPBE": 27.4}, "change_from_the_pure_host_percent": {"r2SCAN": -21.2, "PBEsol": -20.8, "RPBE": -21.4}, "agreement_on_the_change": "The methods agree on the sign. They span 0.6 percentage points, or 3% of their mean size.", "unstrained_crystal": {"space_group": "Pm-3m (221)", "conventional_cell_to_which_the_indices_refer_as_a_mean_over_the_supercell": {"r2SCAN": {"a_ang": 3.145}, "PBEsol": {"a_ang": 3.125}, "RPBE": {"a_ang": 3.171}}, "volume_that_the_guest_adds_good_to_about_1_r2SCAN_ang3": -1.6, "structure_r2SCAN": {"cell_ang": [[0.0, 6.289, 0.0], [6.289, 0.0, 0.0], [0.0, 0.0, -6.289]], "atoms_ang": ["Mo 1.581 4.708 -4.708", "Mo 4.708 1.581 -4.708", "Mo 0.000 0.000 -3.145", "Mo 1.581 1.581 -1.581", "Mo 3.145 0.000 0.000", "Mo 0.000 3.145 0.000", "Mo 1.581 1.581 -4.708", "Mo 3.145 3.145 -3.145", "Mo 4.708 1.581 -1.581", "Mo 1.581 4.708 -1.581", "Mo 3.145 3.145 0.000", "Mo 4.708 4.708 -4.708", "Mo 0.000 3.145 -3.145", "Mo 3.145 0.000 -3.145", "Mo 4.708 4.708 -1.581", "As 0.000 0.000 0.000"]}}, "path_r2SCAN": {"columns": ["strain_percent", "stress_GPa", "energy_meV_per_atom", "volume_change_percent", "strain_along_x_percent", "strain_along_y_percent", "the_Mo–Mo_bond_that_stretches_most_ang"], "rows": ["0.0 | -0.02 | 0.0 | 0.0 | 0.0 | 0.0 | 3.163", "1.0 | 3.17 | 1.5 | 0.4 | -0.3 | -0.3 | 3.196", "2.5 | 7.54 | 9.3 | 1.0 | -0.7 | -0.7 | 3.247", "5.0 | 13.9 | 35.0 | 2.0 | -1.4 | -1.4 | 3.331", "7.5 | 18.9 | 73.6 | 3.0 | -2.1 | -2.1 | 3.414", "10.0 | 22.8 | 121.8 | 3.8 | -2.9 | -2.9 | 3.494", "12.5 | 24.8 | 176.2 | 4.4 | -3.7 | -3.7 | 3.577", "13.4 | 24.9 | 196.2 | 4.5 | -4.0 | -4.0 | 3.607", "15.0 | 24.4 | 231.3 | 4.6 | -4.6 | -4.6 | 3.658", "17.5 | 20.7 | 281.0 | 4.2 | -5.8 | -5.8 | 3.704"]}, "path_PBEsol_strain_percent_and_stress_GPa": "0.0 0.0; 1.0 3.14; 2.5 7.41; 5.0 13.5; 7.5 18.4; 10.0 22.1; 12.5 23.8; 13.8 23.6; 15.0 22.6", "path_RPBE_strain_percent_and_stress_GPa": "0.0 0.0; 1.0 2.82; 2.5 6.67; 5.0 12.2; 7.5 16.7; 10.0 20.0; 12.5 21.5; 15.0 20.7", "at_the_highest_stress_r2SCAN": {"space_group": "P4/mmm (123)", "stresses_xx_yy_zz_yz_xz_xy_GPa_tension_positive": [-0.01, -0.01, 24.9, 0.0, 0.0, 0.0], "bonds_in_the_cell_with_their_lengths_unstrained_and_here_ang": ["4 Mo–Mo: 3.16 to 3.61", "2 Mo–As: 3.14 to 3.57", "6 Mo–Mo: 3.14 to 3.57", "4 Mo–Mo: 3.13 to 3.52", "8 Mo–Mo: 2.72 to 2.79", "8 Mo–Mo: 2.71 to 2.77", "16 Mo–Mo: 2.73 to 2.79", "4 more sets", "12 Mo–Mo: 3.14 to 3.02", "4 Mo–As: 3.14 to 3.02", "8 Mo–Mo: 3.16 to 3.02"], "structure": {"cell_ang": [[0.0, 6.037, 0.0], [6.037, 0.0, 0.0], [0.0, 0.0, -7.132]], "atoms_ang": ["Mo 1.509 4.528 -5.328", "Mo 4.528 1.509 -5.328", "Mo 0.000 0.000 -3.566", "Mo 1.509 1.509 -1.804", "Mo 3.018 0.000 0.000", "Mo 0.000 3.018 0.000", "Mo 1.509 1.509 -5.328", "Mo 3.018 3.018 -3.566", "Mo 4.528 1.509 -1.804", "Mo 1.509 4.528 -1.804", "Mo 3.018 3.018 0.000", "Mo 4.528 4.528 -5.328", "Mo 0.000 3.018 -3.566", "Mo 3.018 0.000 -3.566", "Mo 4.528 4.528 -1.804", "As 0.000 0.000 0.000"]}}, "run_times": ["r²SCAN relaxation of the crystal, in VASP, 2 runs (1 atoms): 29 to 178 s each on 16 vCPUs (AMD EPYC).", "r²SCAN relaxations of the crystal with its guest, in VASP (16 atoms): 2,418 s on 32 vCPUs (AMD EPYC).", "r²SCAN relaxations along the path, in VASP, 4 runs (16 atoms): 1,273 to 1,504 s each on 32 vCPUs (AMD EPYC, Intel Xeon).", "r²SCAN relaxations along the path, in VASP, 2 runs (1 atoms): 404 to 839 s each on 16 vCPUs (AMD EPYC).", "r²SCAN phonons and stiffness of the unstrained crystal, in VASP (32 atoms): 2,504 s on 32 vCPUs (Intel Xeon).", "r²SCAN phonons and stiffness of the strained crystal, in VASP (32 atoms): 2,670 s on 32 vCPUs (Intel Xeon).", "r²SCAN single point at the peak, and a trial of moments, in VASP (16 atoms): 1,630 s on 32 vCPUs (AMD EPYC).", "PBEsol relaxation of the crystal, in VASP (16 atoms): 287 s on 32 vCPUs (AMD EPYC).", "PBEsol relaxations along the path, in VASP, 2 runs (16 atoms): 954 to 1,239 s each on 32 vCPUs (AMD EPYC, Intel Xeon).", "PBEsol relaxation of the crystal, in VASP (1 atoms): 20 s on 16 vCPUs (AMD EPYC).", "PBEsol relaxations along the path, in VASP (1 atoms): 135 s on 16 vCPUs (AMD EPYC).", "RPBE relaxation of the crystal, in VASP (16 atoms): 239 s on 32 vCPUs (AMD EPYC).", "RPBE relaxations along the path, in VASP, 2 runs (16 atoms): 674 to 1,372 s each on 32 vCPUs (AMD EPYC, Intel Xeon).", "RPBE relaxation of the crystal, in VASP (1 atoms): 20 s on 16 vCPUs (AMD EPYC).", "RPBE relaxations along the path, in VASP (1 atoms): 184 s on 16 vCPUs (AMD EPYC)."]}